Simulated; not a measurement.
{"subject": "a clean grain boundary", "material": "CuAl2 (θ phase)", "boundary": "(501)[010] symmetric tilt boundary", "method": "Plane-wave PAW DFT in our DFT code, at 0 K, without vibrations or spin–orbit coupling. The cell is a periodic bicrystal of 132 atoms, with two equivalent boundaries about 13 Å apart. r²SCAN relaxed its atoms (to 0.01 eV/Å, from a shaken start in place of the program's test for saddles) and its third vector, with the other two held at r²SCAN's bulk lattice. The boundary's energy is the bicrystal's excess over the perfect crystal, on the same k-points in the plane. The work of separation is the energy to part one boundary into two faces in the same repeat, so it has no plastic work and no larger reconstruction. The faces are as the cut leaves them, and may keep part of the boundary. r²SCAN relaxed the faces on a coarser mesh, and their energy is on the bicrystal's. The values in PBEsol and RPBE are single points on r²SCAN's structures, scaled evenly to each method's own bulk volume. The bicrystal's mesh has 42 k-points, a Gaussian smearing of 0.15 eV is extrapolated to none, and the smooth cutoff's middle is 450 eV in r²SCAN, 450 eV in PBEsol and 450 eV in RPBE. The search for lower electronic states was on for these energies.", "search": "Potentials only proposed the structures. 4,735 trials, many with annealing, varied the grains' slide and the boundary's number of atoms, in one coincidence cell alone, at the crystal's own composition. Most ran on the learned potential NEP89, and the learned potential PET-MAD ranked the best. The first two searches, which were independent, ended on the same energy. r²SCAN relaxed 3 candidates, and this is the lowest that ended soundly, or the simplest within 0.003 J/m² plus 0.7% of it. The cut is the weakest that the potential found among 119 flat and wavy ones, with the two weakest compared in r²SCAN.", "lab_check": "Our energies of conducting compounds' boundaries have no lab check, as we found no usable measurement.", "our_tests": "These are of samples from all our crystals. Of 62 boundaries searched again, about three times as long and from other seeds, 4 fell by 3 to 5% in energy and no other by over 1%. In 30, grains 1.7 times as thick changed the energy by 1.3% on average (at most 6.5%), and the excess volume by 0.03 Å (10% of its mean). Relaxing 13 again, with no symmetry and the program's own tolerances and test for saddles, left 12 within 0.5%, while one grain of the other transformed. On six, VASP's r²SCAN was within 3% of our DFT code's in the work of separation, and in the energy within 4%, or 0.003 J/m² for a twin of 0.02.", "doubts": ["Its work of separation is an upper bound, as a larger repeat or a further search may find a weaker cut."], "geometry": {"relation": "The upper grain is the lower one turned by 180° about the boundary's normal.", "disorientation_deg": 28, "lower_grain's_directions": {"x": "[010]", "y": "[-105]"}, "r²SCAN_lattice_constants_A": [6.001, 6.001, 4.8], "in_series": ["symmetric tilt about [010], at 152° (the tilt angle, which is 0° on (001))"]}, "boundary_energy_J_m2": {"r²SCAN": 0.432, "PBEsol": 0.465, "RPBE": 0.391}, "work_of_separation_J_m2": {"r²SCAN": 2.44, "PBEsol": 2.58, "RPBE": 1.96}, "agreement": "The methods agree on the sign of the boundary's energy, and span 17% of r²SCAN's value. The methods agree on the sign of the work of separation, and span 25% of r²SCAN's value.", "r²SCAN_form": {"about": "A bond joins unlike atoms within 3.2 Å, so any between like atoms go uncounted. An atom is disturbed if its nearest shells, of twelve or more atoms, lie, as a root mean square, over a tenth of the shortest bond from their places in either grain. A hole's radius is the distance from its middle to the nearest nucleus. Counts are for one boundary.", "excess_volume_A3_per_A2": -0.05, "repeat_in_coincidence_cells": 1, "repeat's_area_A2": 74.2, "the_boundary's_plane_is": "no mirror or glide plane", "disturbed_atoms_per_nm2": 48.5, "net_bonds_missing_per_nm2": 4.0, "bonds_cut_in_separation_per_nm2": 21.6, "shortest_distances_A": {"bicrystal": {"Al–Al": 2.58, "Al–Cu": 2.4, "Cu–Cu": 2.38}, "bulk": {"Al–Al": 2.7, "Al–Cu": 2.56, "Cu–Cu": 2.4}}, "roomiest_hole's_radius_A": {"bicrystal": 2.14, "bulk": 1.85}}, "r²SCAN_sites": {"about": "The 12 most disturbed of the boundary's unlike sites, and then the bulk's.", "columns": ["element", "height_over_the_boundary_A", "in_each_repeat", "bonds", "shortest_bond_A", "mean_bond_A", "voronoi_volume_A3"], "rows": [["Cu", 0.21, 1, 9, 2.43, 2.7, 13.6], ["Al", -0.15, 1, 4, 2.44, 2.55, 14.6], ["Al", -0.75, 1, 3, 2.4, 2.47, 14.3], ["Al", -0.64, 1, 4, 2.43, 2.48, 15.1], ["Al", -1.12, 1, 3, 2.44, 2.53, 15.8], ["Cu", -0.2, 1, 8, 2.53, 2.65, 13.7], ["Al", 0.21, 1, 3, 2.46, 2.49, 15.8], ["Cu", 0.65, 1, 7, 2.42, 2.56, 12.3], ["Al", -1.16, 1, 5, 2.48, 2.63, 15.7], ["Al", 0.75, 1, 2, 2.42, 2.47, 16.2], ["Cu", -1.15, 1, 8, 2.44, 2.51, 12.5], ["Cu", 1.3, 1, 7, 2.42, 2.52, 11.7], ["Cu", "bulk", null, 8, 2.56, 2.56, 12.1], ["Al", "bulk", null, 4, 2.56, 2.56, 15.6]]}, "r²SCAN_other_forms": [{"repeat_in_coincidence_cells": 1, "boundary_energy_J_m2": 0.439, "excess_volume_A3_per_A2": -0.05}, {"repeat_in_coincidence_cells": 1, "boundary_energy_J_m2": 0.456, "excess_volume_A3_per_A2": -0.06}], "r²SCAN_structure": {"about": "The relaxed bicrystal, in Cartesian Å. One boundary lies at z = 12.76, and the other at about 0.", "cell": [[6.001, 0.0, 0.0], [3.001, 12.369, 0.0], [0.0, 0.0, 25.511]], "atoms": ["Al 5.92 11.91 0.21", "Cu 3.43 7.02 0.21", "Cu 5.48 5.73 0.65", "Al 7.19 9.56 0.75", "Al 1.13 1.96 0.79", "Al 3.33 4.46 1.23", "Cu 5.35 8.09 1.30", "Al 3.10 11.78 1.32", "Al 4.22 1.76 1.69", "Al 7.43 6.75 1.84", "Cu 5.15 10.40 1.98", "Al 6.22 4.12 2.29", "Cu 2.18 0.41 2.44", "Al 3.21 8.99 2.50", "Al 4.32 6.43 2.88", "Cu 2.25 2.77 2.90", "Al 7.18 11.36 3.09", "Cu 2.28 5.06 3.54", "Al 6.22 8.72 3.55", "Al 6.14 1.37 3.57", "Al 4.31 3.67 4.14", "Al 4.23 11.15 4.15", "Cu 2.27 7.36 4.15", "Al 3.16 1.11 4.66", "Cu 8.22 9.71 4.73", "Al 6.22 5.98 4.76", "Al 1.29 3.40 5.22", "Cu 8.19 12.06 5.30", "Al 4.27 8.30 5.38", "Al 3.22 5.70 5.82", "Cu 5.23 2.02 5.85", "Al 6.18 10.64 5.94", "Al 7.28 8.05 6.40", "Cu 5.25 4.33 6.46", "Al 1.25 0.62 6.49", "Al 3.19 10.39 6.96", "Cu 5.26 6.65 7.03", "Al 3.20 2.95 7.11", "Al 4.23 0.36 7.54", "Cu 5.23 8.98 7.63", "Al 1.30 5.23 7.67", "Al 6.18 2.68 8.15", "Cu 5.19 11.32 8.18", "Al 3.22 7.56 8.21", "Cu 2.21 1.30 8.76", "Al 4.34 4.98 8.77", "Al 7.26 9.93 8.78", "Al 6.25 7.32 9.28", "Al 3.14 12.27 9.37", "Cu 2.23 3.60 9.42", "Al 4.21 9.66 9.84", "Cu 2.29 5.94 9.89", "Al 4.27 2.26 9.99", "Al 6.20 12.01 10.35", "Cu 2.27 8.28 10.43", "Al 6.25 4.59 10.66", "Al 1.32 1.86 11.06", "Cu 8.09 10.57 11.07", "Al 4.37 6.95 11.09", "Al 3.31 4.45 11.60", "Cu 5.18 0.61 11.60", "Al 6.19 9.16 11.64", "Al 4.12 11.46 12.01", "Al 7.38 6.73 12.11", "Cu 3.77 9.02 12.56", "Al 5.18 2.83 12.61", "Al 3.08 0.46 12.96", "Cu 5.57 5.35 12.96", "Cu 3.52 6.64 13.40", "Al 1.81 2.81 13.51", "Al 7.87 10.41 13.54", "Al 5.67 7.91 13.99", "Cu 3.65 4.28 14.05", "Al 5.91 0.59 14.07", "Al 4.78 10.61 14.44", "Al 1.57 5.62 14.60", "Cu 3.85 1.97 14.74", "Al 2.78 8.25 15.04", "Cu 6.83 11.96 15.19", "Al 5.80 3.38 15.26", "Al 4.68 5.93 15.63", "Cu 6.75 9.60 15.66", "Al 1.82 1.00 15.85", "Cu 6.73 7.31 16.30", "Al 2.79 3.65 16.31", "Al 2.86 11.00 16.32", "Al 4.69 8.69 16.90", "Al 4.77 1.22 16.91", "Cu 6.73 5.00 16.91", "Al 5.84 11.25 17.42", "Cu 0.78 2.66 17.49", "Al 2.78 6.39 17.52", "Al 7.71 8.97 17.97", "Cu 0.81 0.31 18.05", "Al 4.73 4.07 18.13", "Al 5.79 6.66 18.58", "Cu 3.78 10.35 18.60", "Al 2.82 1.73 18.70", "Al 1.73 4.32 19.16", "Cu 3.75 8.04 19.22", "Al 7.75 11.74 19.25", "Al 5.82 1.97 19.72", "Cu 3.74 5.72 19.79", "Al 5.80 9.41 19.87", "Al 4.77 12.01 20.30", "Cu 3.77 3.39 20.39", "Al 7.70 7.14 20.42", "Al 2.82 9.69 20.91", "Cu 3.81 1.05 20.93", "Al 5.78 4.81 20.97", "Cu 6.79 11.07 21.51", "Al 4.66 7.38 21.52", "Al 1.75 2.44 21.54", "Al 2.75 5.05 22.03", "Al 5.86 0.10 22.13", "Cu 6.77 8.77 22.18", "Al 4.80 2.70 22.59", "Cu 6.71 6.43 22.65", "Al 4.73 10.11 22.74", "Al 2.80 0.36 23.11", "Cu 6.73 4.09 23.18", "Al 2.75 7.78 23.42", "Al 7.68 10.51 23.81", "Cu 0.91 1.80 23.82", "Al 4.63 5.42 23.84", "Al 5.69 7.91 24.35", "Cu 3.82 11.76 24.36", "Al 2.81 3.21 24.39", "Al 4.89 0.91 24.76", "Al 1.63 5.64 24.87", "Cu 5.23 3.35 25.31", "Al 3.82 9.54 25.37"]}, "run_times": ["search for the boundary's low forms, on the learned potential NEP89 (in LAMMPS) and the learned potential PET-MAD, 4 runs: 1,273 to 1,827 s each on 16 vCPUs (AMD EPYC, Intel Xeon).", "r²SCAN relaxation of the bulk, in our DFT code (6 atoms): 121 s on 16 vCPUs (AMD EPYC).", "r²SCAN relaxation of one form of the boundary, with single points of it and of the perfect crystal, in our DFT code, 3 runs (132 atoms): 100 to 230 s each on 32 vCPUs (AMD EPYC).", "r²SCAN single points of the bicrystal and the perfect crystal, in our DFT code, 3 runs (132 atoms): 391 to 816 s each on 32 vCPUs (AMD EPYC).", "search for the weakest cut, on the learned potential PET-MAD (132 atoms): 202 s on 16 vCPUs (AMD EPYC).", "r²SCAN relaxation and single point of the cleaved cell, in our DFT code, 2 runs (132 atoms): 515 to 532 s each on 32 vCPUs (AMD EPYC).", "PBEsol relaxation of the bulk, in our DFT code (6 atoms): 106 s on 16 vCPUs (AMD EPYC).", "PBEsol single points of the bicrystal and the perfect crystal, in our DFT code (132 atoms): 199 s on 32 vCPUs (AMD EPYC).", "PBEsol single point of the cleaved cell, in our DFT code (132 atoms): 227 s on 32 vCPUs (AMD EPYC).", "RPBE relaxation of the bulk, in our DFT code (6 atoms): 94 s on 16 vCPUs (AMD EPYC).", "RPBE single points of the bicrystal and the perfect crystal, in our DFT code (132 atoms): 205 s on 32 vCPUs (AMD EPYC).", "RPBE single point of the cleaved cell, in our DFT code (132 atoms): 253 s on 32 vCPUs (AMD EPYC)."]}